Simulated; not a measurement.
{"series": "Adsorption of F2 on hydroxylated (0001) faces of semiconductors", "what_changes": "the compound", "about": "These values are gathered from the members' own records, and the series may have further members that aren't given here. A pair of members is compared in the methods that have both. The methods disagree on it if two put it in opposite orders, each by more than any stated margin, and it's otherwise too close to tell if one is within that margin. Signs are counted likewise. A percentage is null where the mean size is within the margin. Agreement between methods doesn't show that they're right.", "quantities": [{"quantity": "adsorption energy, in eV", "methods_and_checks": ["Plane-wave PAW DFT, with one adsorbate in a periodic slab's cell. A learned potential proposed the poses, r²SCAN+rVV10 relaxed the best, and the other functionals took its lowest structure, which they relaxed again on metals and left as it was elsewhere, so another form may be lower in them. Each value is for the lowest structure found in which the adsorbate stays whole, counted from the clean slab and the free adsorbate, and is negative for binding. A member that reacted in every start, or in effect in its lowest structure, is missing. Reactions weren't searched for and no barrier was calculated, so a member with no remark on a lower product may be only metastable too. Members can also differ in their cell, as each one's coverage shows, and unlike surfaces in their slab's thickness and in how fully they're ended."], "members": [{"member": "4H-SiC(0001), with one OH on each top Si atom", "note": "1.0 per nm²; no bond to the surface; the search also met a lower product of a reaction, at -4.17 eV in r²SCAN+rVV10; its class is unchecked against measurements", "r²SCAN+rVV10": -0.18, "rev-vdW-DF2": -0.17, "RPBE-D3": -0.12, "HSE06-D3": -0.03, "ωB97M-V": -0.06}, {"member": "GaN(0001), with OH on three in four of the top Ga atoms and H₂O on the rest", "note": "1.0 per nm²; no bond to the surface; counted from a metastable form of the clean slab; the search also met a lower product of a reaction, at -3.19 eV in r²SCAN+rVV10; its class is unchecked against measurements", "r²SCAN+rVV10": -0.25, "rev-vdW-DF2": -0.29, "RPBE-D3": -0.21, "HSE06-D3": 0.06, "ωB97M-V": 0.11}], "agreement": {"margin": 0.05, "all methods": {"on_each_member's_sign": {"agree": 0, "disagree": 1, "too_close_to_tell": 1}, "on_each_pair's_order": {"agree": 0, "disagree": 1}}, "rev-vdW-DF2 against r²SCAN+rVV10": {"on_each_member's_sign": {"agree": 2, "disagree": 0}, "on_each_pair's_order": {"agree": 1, "disagree": 0}, "mean_difference": -0.015, "mean_absolute_difference_as_percent_of_the_mean_size": 11.6, "mean_absolute_difference_in_changes_between_members_as_percent_of_their_mean_size": 71.4}, "RPBE-D3 against r²SCAN+rVV10": {"on_each_member's_sign": {"agree": 2, "disagree": 0}, "on_each_pair's_order": {"agree": 1, "disagree": 0}, "mean_difference": 0.05, "mean_absolute_difference_as_percent_of_the_mean_size": 23.3, "mean_absolute_difference_in_changes_between_members_as_percent_of_their_mean_size": 28.6}, "HSE06-D3 against r²SCAN+rVV10": {"on_each_member's_sign": {"agree": 0, "disagree": 1, "too_close_to_tell": 1}, "on_each_pair's_order": {"agree": 0, "disagree": 1}, "mean_difference": 0.23, "mean_absolute_difference_as_percent_of_the_mean_size": 107.0, "mean_absolute_difference_in_changes_between_members_as_percent_of_their_mean_size": 228.6}, "ωB97M-V against r²SCAN+rVV10": {"on_each_member's_sign": {"agree": 1, "disagree": 1}, "on_each_pair's_order": {"agree": 0, "disagree": 1}, "mean_difference": 0.24, "mean_absolute_difference_as_percent_of_the_mean_size": 111.6, "mean_absolute_difference_in_changes_between_members_as_percent_of_their_mean_size": 342.9}}}]}